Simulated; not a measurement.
{"material": "Pnma Sr₂Si(100) on R-3c LaAlO₃(0001)", "family": "junctions of semiconductors and insulators", "design": {"substrate": "LaAlO3", "film": "Sr2Si", "fit": 1}, "method": "One abrupt interface between two stoichiometric slabs in vacuum, at 0 K, with the film strained to the substrate. Each crystal was relaxed beforehand in r²SCAN+rVV10 in VASP. The learned potential PET-MAD ranked its faces and endings, and with D3 chose the arrangement, and but for a ferromagnet set the film's thinning and inner displacements and each slab's far face, which DFT holds as they are. r²SCAN+rVV10 in our DFT code (PAW, 480 eV, dipole correction) relaxed up to 6 Å on each side of the interface, and the same atoms of each slab alone, for up to three pairs of endings. The values are those of the pair with the highest work of separation less what its two cuts cost in the potential. Band edges are those of the unstrained bulk crystals in HSE06, plus any spin–orbit shift from r²SCAN in VASP, lined up by the atoms' potentials in each slab's middle, and followed to the interface along any field there.", "check_against_measurements": {"summary": "The valence offsets were compared with published measurements on 103 pairs, whatever face was measured, and the conduction offsets on 40, many of them derived from measured gaps. They were 0.91 and 0.93 eV off (root mean square). Half of the valence offsets were within 0.38 eV, but 19 missed by over 1 eV, and the worst by 3.9 eV. Sorted afterwards, those with a face that is said to be made neutral by a partly filled plane, or with a warning of a field, did no better than predicting no change, and those with a gap of over 6 eV were about 1.2 eV off. The work and the dipole are unchecked. About a fifth of the library was added after this comparison: most of its magnets, ordered alloys and semimetals, every crystal of over 24 atoms, and those with Pr, Nd or a noble gas.", "properties": {"valence offset": {"bar": "missed, with a mean error in a change of 0.92 eV, against a bar of 0.35 and 1.76 for predicting no change", "least_change_taken_as_resolved": "0.95 eV"}, "conduction offset": {"bar": "missed, with a mean error in a change of 0.70 eV, against a bar of 0.35 and 1.42 for predicting no change", "least_change_taken_as_resolved": "0.95 eV"}}}, "warnings": ["LaAlO₃'s bare levels, and so the dipole, are those of its partly filled plane, and may be far from a real surface's.", "Nothing tests whether the two crystals would react, or whether this interface could be grown. Other faces, endings or oxygen contents can give very different values."], "caution": "Some of these results are doubtful; see the notes after them.", "substrate": {"formula": "LaAlO3", "space_group": "R-3c", "lattice_lengths_A": [5.35, 5.35, 13.066], "face": "(0001)", "cells_in_the_ending": 2, "outer_planes_before_relaxing": "LaO₃, Al₂ at 1.1 Å, La₂O₆ at 2.2 Å", "hse06_gap_eV": 5.24, "spin_orbit_coupling_included": true, "bare_ionisation_energy_eV": 7.07, "bare_electron_affinity_eV": 1.82}, "film": {"formula": "Sr2Si", "space_group": "Pnma", "lattice_lengths_A": [8.091, 5.12, 9.56], "face": "(100)", "cells_in_the_ending": 1, "outer_planes_before_relaxing": "Sr, Sr at 1.1 Å, Si₂ at 1.9 Å, Sr at 2.7 Å", "hse06_gap_eV": 0.79, "spin_orbit_coupling_included": true, "bare_ionisation_energy_eV": 2.51, "bare_electron_affinity_eV": 1.72}, "fit": "1 cell of Sr₂Si(100) on 2 of LaAlO₃(0001), with [010] along [2-1-10], in 49.6 Å² and 126 atoms; the film is strained by +4.5% and −3.1% in the plane and −0.1% along its normal", "values": {"valence_offset_eV": 4.87, "conduction_offset_eV": 0.42, "work_of_separation_J_per_m2": 1.1, "shortest_distance_across_A": 2.48, "interface_dipole_eV": 0.31, "alignment": "staggered (type II), with the lower conduction edge in LaAlO₃ and the higher valence edge in Sr₂Si"}, "standard_errors": {"valence_offset_eV": 0.2, "conduction_offset_eV": 0.2}, "definitions": {"valence_offset_eV": "The film's valence edge less the substrate's.", "conduction_offset_eV": "The film's conduction edge less the substrate's.", "work_of_separation_J_per_m2": "The energy to part the interface into two relaxed slabs, with the film still strained.", "shortest_distance_across_A": "The shortest distance between an atom of the substrate and one of the film.", "interface_dipole_eV": "How far joining raises the film's levels against the substrate's, from where a common vacuum level puts them.", "standard_errors": "Rough allowances for tied endings, a field in a slab or charge in r²SCAN's bands. They aren't statistical, and leave out the method's own error."}, "search": ["the learned potential PET-MAD, with D3's dispersion, relaxed 32 placings, and has a work of separation of 1.39 J/m² for this one", "LaAlO₃(0001) is made neutral by a partly filled outer plane, and ends, before relaxing and in 2 cells of its face, in LaO₃, Al₂ at 1.1 Å, La₂O₆ at 2.2 Å", "Sr₂Si ends, before relaxing and in one cell of its face, in Sr, Sr at 1.1 Å, Si₂ at 1.9 Å, Sr at 2.7 Å"], "other_endings": [], "bonding": "shortest distance across 2.48 Å (Sr–O, the film's atom first); contacts within 1.17 times their covalent radii and 0.7 Å of both atoms' shortest: Sr–O 6.1 per nm² at 2.48–2.68 Å, Si–La 2.0 per nm² at 3.00 Å", "structure": {"cell_A": [[-2.675, 4.633, 0.0], [-8.024, -4.633, 0.0], [0.0, 0.0, 60.48]], "symbols": "La O O O Al Al La O O O La O O O Al Al La O O O La O O O Al Al La O O O La O O O Al Al La O O O La O O O Al Al La O O O La O O O Al Al La O O O La O O O Al Al La O O O La O O O Al Al La O O O La O O O Al Al O O La O Sr Sr Si Si Sr Sr Sr Sr Si Si Sr Sr Sr Sr Si Si Sr Sr Sr Sr Si Si Sr Sr Sr Sr Si Si Sr Sr Sr Sr Si Si Sr Sr", "substrate_atoms": 90, "positions_from_the_learned_potential_A": [[-5.33, -2.93, 8.02], [-9.3, -0.27, 8.33], [-6.59, -0.94, 8.19], [-5.95, 2.6, 7.76], [-5.38, 3.04, 9.3], [-8.06, -1.29, 9.2], [-10.66, -0.0, 10.18], [-4.15, -2.18, 10.22], [-6.78, -2.53, 10.16], [-7.77, -0.01, 10.44], [-5.39, -0.01, 10.27], [-9.33, -2.22, 10.19], [-4.11, 2.17, 10.16], [-2.52, -0.04, 10.1], [-5.38, -3.07, 11.35], [-2.65, 1.53, 11.15], [-2.63, -1.51, 12.44], [-9.31, 0.68, 12.42], [-6.61, 1.01, 12.45], [-5.56, -1.49, 12.35], [-8.07, -1.58, 12.4], [-3.94, 0.64, 12.34], [-1.3, 0.87, 12.38], [-2.8, 3.09, 12.34], [-8.02, -4.63, 13.46], [-5.36, 0.02, 13.47], [-5.35, -3.09, 14.56], [-1.41, -0.64, 14.56], [-4.09, -0.9, 14.56], [-5.2, 1.54, 14.56], [-2.67, 1.54, 14.56], [-6.76, -0.64, 14.56], [-9.44, -0.9, 14.56], [-7.87, -3.09, 14.56], [-2.67, -1.54, 15.65], [-8.02, -1.54, 15.65], [-2.67, 4.63, 16.74], [-6.61, 2.19, 16.74], [-3.94, 2.45, 16.74], [-2.83, -0.0, 16.74], [-5.35, -0.0, 16.74], [-1.26, 2.19, 16.74], [-6.61, -2.19, 16.74], [-8.17, -0.0, 16.74], [-5.35, -3.09, 17.83], [-2.67, 1.54, 17.83], [-2.67, -1.54, 18.91], [-6.76, -3.73, 18.91], [-1.41, 0.64, 18.91], [-2.52, 3.09, 18.91], [-8.02, -1.54, 18.91], [-4.09, 0.9, 18.91], [-6.76, 0.64, 18.91], [-5.2, -1.54, 18.91], [-0.0, -0.0, 20.0], [-5.35, -0.0, 20.0], [-5.35, -3.09, 21.09], [-3.94, 3.73, 21.09], [-9.29, -0.64, 21.09], [-8.17, -3.09, 21.09], [-2.67, 1.54, 21.09], [-6.61, -0.9, 21.09], [-3.94, -0.64, 21.09], [-5.5, 1.54, 21.09], [-5.34, 3.07, 22.15], [-8.02, -1.55, 22.17], [-7.96, -4.59, 23.21], [-4.08, -2.2, 23.32], [-6.73, -2.37, 23.3], [-7.92, -0.0, 23.33], [-5.4, -0.02, 23.17], [-9.38, -2.26, 23.28], [-4.09, 2.1, 23.21], [-2.48, -0.05, 23.33], [-5.41, -3.07, 24.5], [-2.66, 1.52, 24.33], [-5.33, 3.07, 25.28], [-9.44, 0.66, 25.43], [-6.65, 0.89, 25.54], [-5.52, -1.53, 25.61], [-8.09, -1.49, 25.44], [-3.92, 0.64, 25.44], [-1.28, 1.0, 25.63], [-2.9, 3.1, 25.23], [-2.74, 4.41, 26.42], [-5.34, 0.05, 26.34], [-1.58, -0.83, 27.47], [-4.91, 0.52, 27.94], [-2.67, 1.44, 27.72], [-9.56, -1.04, 27.5], [-7.3, -1.46, 52.72], [-2.63, 1.26, 52.14], [-10.24, -0.05, 51.46], [-5.02, -0.14, 50.97], [-7.57, 1.48, 50.38], [-4.43, 3.3, 49.35], [-8.27, -2.01, 49.04], [-5.03, -0.14, 47.84], [-7.76, 1.37, 47.18], [-2.41, 1.38, 47.08], [-10.36, -0.14, 46.35], [-5.57, 2.63, 45.25], [-7.09, -1.35, 44.96], [-2.3, 1.42, 43.87], [-10.26, -0.09, 43.14], [-4.9, -0.09, 43.03], [-7.65, 1.42, 42.3], [-4.42, 3.28, 41.21], [-8.25, -2.01, 40.92], [-5.01, -0.14, 39.82], [-7.76, 1.37, 39.09], [-2.41, 1.38, 38.99], [-10.36, -0.14, 38.26], [-5.57, 2.63, 37.16], [-7.09, -1.35, 36.88], [-2.3, 1.42, 35.78], [-10.26, -0.09, 35.05], [-4.9, -0.09, 34.95], [-7.61, 1.42, 34.31], [-4.33, 3.33, 32.95], [-8.14, -2.07, 32.72], [-5.09, -0.16, 31.68], [-7.75, 1.42, 31.28], [-2.35, 1.34, 30.78], [-9.92, -0.13, 29.79], [-5.79, 2.53, 29.13]], "relaxed_positions_A": [[-5.33, -2.93, 8.02], [-9.3, -0.27, 8.33], [-6.59, -0.94, 8.19], [-5.95, 2.6, 7.76], [-5.38, 3.04, 9.3], [-8.06, -1.29, 9.2], [-10.66, -0.0, 10.18], [-4.15, -2.18, 10.22], [-6.78, -2.53, 10.16], [-7.77, -0.01, 10.44], [-5.39, -0.01, 10.27], [-9.33, -2.22, 10.19], [-4.11, 2.17, 10.16], [-2.52, -0.04, 10.1], [-5.38, -3.07, 11.35], [-2.65, 1.53, 11.15], [-2.63, -1.51, 12.44], [-9.31, 0.68, 12.42], [-6.61, 1.01, 12.45], [-5.56, -1.49, 12.35], [-8.07, -1.58, 12.4], [-3.94, 0.64, 12.34], [-1.3, 0.87, 12.38], [-2.8, 3.09, 12.34], [-8.02, -4.63, 13.46], [-5.36, 0.02, 13.47], [-5.35, -3.09, 14.56], [-1.41, -0.64, 14.56], [-4.09, -0.9, 14.56], [-5.2, 1.54, 14.56], [-2.67, 1.54, 14.56], [-6.76, -0.64, 14.56], [-9.44, -0.9, 14.56], [-7.87, -3.09, 14.56], [-2.67, -1.54, 15.65], [-8.02, -1.54, 15.65], [-2.67, 4.63, 16.74], [-6.61, 2.19, 16.74], [-3.94, 2.45, 16.74], [-2.83, 0.0, 16.74], [-5.35, 0.0, 16.74], [-1.26, 2.19, 16.74], [-6.61, -2.19, 16.74], [-8.17, 0.0, 16.74], [-5.35, -3.09, 17.83], [-2.67, 1.54, 17.83], [-2.67, -1.54, 18.91], [-6.76, -3.73, 18.91], [-1.41, 0.64, 18.91], [-2.52, 3.09, 18.91], [-8.02, -1.54, 18.91], [-4.09, 0.9, 18.91], [-6.76, 0.64, 18.91], [-5.2, -1.54, 18.91], [0.0, 0.0, 20.0], [-5.35, 0.0, 20.0], [-5.35, -3.09, 21.09], [-3.94, 3.73, 21.09], [-9.29, -0.64, 21.09], [-8.17, -3.09, 21.09], [-2.67, 1.54, 21.09], [-6.61, -0.9, 21.09], [-3.94, -0.64, 21.09], [-5.5, 1.54, 21.09], [-5.34, 3.07, 22.18], [-8.03, -1.55, 22.2], [-7.97, -4.59, 23.25], [-4.1, -2.18, 23.31], [-6.73, -2.39, 23.29], [-7.91, 0.01, 23.3], [-5.4, -0.03, 23.22], [-9.41, -2.24, 23.26], [-4.09, 2.08, 23.2], [-2.45, -0.06, 23.32], [-5.4, -3.07, 24.49], [-2.66, 1.52, 24.34], [-5.33, 3.08, 25.35], [-9.42, 0.64, 25.42], [-6.63, 0.9, 25.48], [-5.53, -1.52, 25.6], [-8.1, -1.5, 25.53], [-3.92, 0.61, 25.4], [-1.26, 1.0, 25.59], [-2.92, 3.11, 25.21], [-2.75, 4.41, 26.43], [-5.34, 0.06, 26.35], [-1.58, -0.81, 27.44], [-4.93, 0.64, 27.9], [-2.67, 1.42, 27.81], [-9.54, -1.06, 27.47], [-7.26, -1.47, 52.78], [-2.59, 1.25, 52.2], [-10.19, -0.06, 51.52], [-4.98, -0.15, 51.03], [-7.53, 1.47, 50.44], [-4.38, 3.29, 49.41], [-8.23, -2.02, 49.1], [-4.99, -0.15, 47.9], [-7.72, 1.36, 47.24], [-2.37, 1.37, 47.14], [-10.32, -0.15, 46.41], [-5.53, 2.62, 45.31], [-7.05, -1.36, 45.02], [-2.26, 1.41, 43.93], [-10.21, -0.1, 43.2], [-4.86, -0.1, 43.09], [-7.61, 1.41, 42.36], [-4.37, 3.28, 41.27], [-8.21, -2.02, 40.98], [-4.97, -0.15, 39.88], [-7.72, 1.36, 39.15], [-2.37, 1.37, 39.05], [-10.32, -0.15, 38.32], [-5.53, 2.62, 37.22], [-7.05, -1.36, 36.94], [-2.26, 1.41, 35.84], [-10.21, -0.1, 35.11], [-4.86, -0.1, 35.01], [-7.6, 1.4, 34.39], [-4.31, 3.31, 33.06], [-8.12, -2.09, 32.77], [-5.06, -0.18, 31.8], [-7.73, 1.39, 31.34], [-2.35, 1.28, 30.79], [-9.88, -0.15, 29.81], [-5.73, 2.53, 29.28]], "largest_force_eV_per_A": 0.076}, "notes_on_the_results": {"warnings": ["In r²SCAN's narrower gaps the two crystals' bands overlap, so charge that passes between them may make the offsets too small."]}, "run_times": ["structure search with the learned potential PET-MAD and D3 (126 atoms): 557 s on 16 vCPUs (AMD EPYC).", "r²SCAN+rVV10 potentials and edges of a bulk crystal in our DFT code, 2 runs (10 to 12 atoms): 6 to 9 s each on 16 vCPUs (AMD EPYC, Intel Xeon).", "HSE06 band edges of a bulk crystal in our DFT code, 2 runs (10 to 12 atoms): 6 to 10 s each on 16 vCPUs (AMD EPYC).", "r²SCAN+rVV10 relaxation of a slab in our DFT code, 3 runs (36 to 126 atoms): 35 to 362 s each on 16 vCPUs (AMD EPYC).", "r²SCAN+rVV10 single point of a slab in our DFT code, 3 runs (36 to 126 atoms): 27 to 166 s each on 16 vCPUs (AMD EPYC, Intel Xeon)."]}